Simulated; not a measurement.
{"material": "P-3m1 MgBe₂N₂(0001) on C2/m MnPS₃(001)", "family": "junctions of semiconductors and insulators", "design": {"substrate": "MnPS3", "film": "MgBe2N2", "fit": 1}, "method": "One abrupt interface between two stoichiometric slabs in vacuum, at 0 K, with the film strained to the substrate. Indices are on the axes of each space group's standard setting. Each crystal was relaxed beforehand in r²SCAN+rVV10 in VASP. The learned potential PET-MAD ranked its faces and endings, and with D3 chose the arrangement, and but for magnetic metals and some other magnets set the film's thinning and inner displacements and each slab's far face, which DFT holds as they are. r²SCAN+rVV10 in our DFT code (PAW, 480 eV, dipole correction) relaxed up to 6 Å on each side of the interface, and the same atoms of each slab alone, for up to three pairs of endings. The values are those of the pair with the highest work of separation less the cost of its two cuts, which is the potential's less what the bare slabs gain in DFT. Band edges are those of the unstrained bulk crystals in HSE06, plus any spin–orbit shift from r²SCAN in VASP, lined up by the atoms' potentials in each slab's middle, and followed to the interface along any field there.", "check_against_measurements": {"summary": "The valence offsets were compared with published measurements on 103 pairs, whatever face was measured, and the conduction offsets on 40, many of them derived from measured gaps. They were 0.91 and 0.93 eV off (root mean square). Half of the valence offsets were within 0.38 eV, but 19 missed by over 1 eV, and the worst by 3.9 eV. Sorted afterwards, those with a face that is said to be made neutral by a partly filled plane, or with a warning of a field, did no better than predicting no change, and those with a gap of over 6 eV were about 1.2 eV off. The work and the dipole are unchecked. About a fifth of the library was added after this comparison: most of its magnets, ordered alloys and semimetals, every crystal of over 24 atoms, and those with Pr, Nd or a noble gas.", "properties": {"valence offset": {"bar": "missed, with a mean error in a change of 0.92 eV, against a bar of 0.35 and 1.76 for predicting no change", "least_change_taken_as_resolved": "0.95 eV"}, "conduction offset": {"bar": "missed, with a mean error in a change of 0.70 eV, against a bar of 0.35 and 1.42 for predicting no change", "least_change_taken_as_resolved": "0.95 eV"}}}, "warnings": ["HSE06 can miss a magnet's gap by over 1 eV. It makes those of iron(III)'s and chromium(III)'s oxides too wide, and those of manganese(II)'s compounds too narrow.", "Nothing tests how far the two crystals would react in time, or whether this interface could be grown. Other faces, endings or oxygen contents can give very different values."], "substrate": {"formula": "MnPS3", "space_group": "C2/m", "lattice_lengths_A": [6.027, 10.438, 6.794], "face": "(001)", "cells_in_the_ending": 1, "outer_planes_before_relaxing": "S₃, P at 0.5 Å, Mn₂ at 1.6 Å, P at 2.7 Å", "on_the_relaxed_bare_face": "each element's outermost atom lies at a depth of 0.0 Å for S, 0.5 Å for P and 1.6 Å for Mn", "space_group_note": "The group is that without the spins. The cell was relaxed in a magnetic order of lower symmetry.", "hse06_gap_eV": 2.99, "r2scan_rvv10_gap_without_spin_orbit_coupling_eV": 1.91, "spin_orbit_coupling_included": false, "bare_ionisation_energy_eV": 6.69, "bare_electron_affinity_eV": 3.7}, "film": {"formula": "MgBe2N2", "space_group": "P-3m1", "lattice_lengths_A": [2.937, 2.937, 5.053], "face": "(0001)", "cells_in_the_ending": 1, "outer_planes_before_relaxing": "Be, N at 0.5 Å, Mg at 1.9 Å", "on_the_relaxed_bare_face": "each element's outermost atom lies at a depth of 0.0 Å for Be, 0.3 Å for N and 1.8 Å for Mg", "note": "The lattice lengths are the unstrained crystal's, and the bare levels the strained film's.", "hse06_gap_eV": 5.43, "r2scan_rvv10_gap_without_spin_orbit_coupling_eV": 4.77, "spin_orbit_coupling_included": false, "bare_ionisation_energy_eV": 5.53, "bare_electron_affinity_eV": 0.11}, "fit": "4 cells of MgBe₂N₂(0001) on 1 of MnPS₃(001), with [2-1-10] along [1-10], in 31.5 Å² and 110 atoms; the film is strained by +2.6% and +2.6% in the plane and −0.7% along its normal", "values": {"valence_offset_eV": 1.27, "conduction_offset_eV": 3.71, "work_of_separation_J_per_m2": 0.34, "shortest_distance_across_A": 2.95, "interface_dipole_eV": 0.12, "alignment": "staggered (type II), with the lower conduction edge in MnPS₃ and the higher valence edge in MgBe₂N₂"}, "standard_errors": {}, "definitions": {"valence_offset_eV": "The film's valence edge less the substrate's.", "conduction_offset_eV": "The film's conduction edge less the substrate's.", "work_of_separation_J_per_m2": "The energy to part the interface into two relaxed slabs, with the film still strained.", "shortest_distance_across_A": "The shortest distance between an atom of the substrate and one of the film.", "interface_dipole_eV": "How far joining raises the film's levels against the substrate's, from where a common vacuum level puts them."}, "search": ["the learned potential PET-MAD, with D3's dispersion, relaxed 32 placings, and has a work of separation of 0.53 J/m² for this one", "MnPS₃ ends, before relaxing and in one cell of its face, in S₃, P at 0.5 Å, Mn₂ at 1.6 Å, P at 2.7 Å", "MgBe₂N₂ ends, before relaxing and in one cell of its face, in Be, N at 0.5 Å, Mg at 1.9 Å", "the potential has no spin, and was given Mg in place of Mn", "in the search, magnetic MnPS₃ kept its bulk's structure throughout"], "other_endings": [], "bonding": "shortest distance across 2.95 Å (Be–S, the film's atom first); contacts within 1.17 times their covalent radii and 0.7 Å of both atoms' shortest: none", "magnetism": ["bulk MnPS₃ is antiferromagnetic, with 4.4 µB on Mn, which came lowest from 10 collinear starts in VASP's r²SCAN before it was relaxed, though another nearly ties with it; longer and non-collinear orders weren't tried, and the real crystal's may differ", "in our DFT code's spheres, which differ from VASP's, its magnetic atoms nearest the interface have 4.3 µB on Mn, against 4.3 µB on Mn at the bare face; inside the slab they have 4.3 µB on Mn", "MnPS₃'s cells are counted as magnetic ones, and its slab's moments needn't cancel", "with spins started as in the bulk, the joined cell has 0.0 µB, and its parts 0.0"], "moments_of_the_structures_atoms_bohr_magnetons": [0.0, -0.0, -0.0, -0.0, 4.33, -4.33, -0.0, 0.0, 0.0, -0.0, -0.0, 0.0, -0.0, 0.0, 4.33, -4.33, 0.0, 0.0, 0.0, -0.0, -0.0, 0.0, 0.0, 0.0, 4.32, -4.33, 0.0, 0.0, 0.0, 0.0, -0.0, 0.0, -0.0, 0.0, -0.0, 0.0, 0.0, 0.0, 0.0, 0.0, -0.0, 0.0, 0.0, 0.0, 0.0, -0.0, 0.0, -0.0, -0.0, -0.0, 0.0, 0.0, -0.0, -0.0, 0.0, -0.0, 0.0, -0.0, 0.0, 0.0, -0.0, 0.0, -0.0, -0.0, 0.0, -0.0, 0.0, 0.0, 0.0, -0.0, -0.0, 0.0, 0.0, 0.0, 0.0, -0.0, 0.0, 0.0, 0.0, 0.0, -0.0, 0.0, 0.0, -0.0, 0.0, -0.0, 0.0, -0.0, 0.0, -0.0, -0.0, 0.0, 0.0, 0.0, -0.0, -0.0, 0.0, 0.0, 0.0, -0.0, -0.0, -0.0, 0.0, -0.0, -0.0, -0.0, -0.0, -0.0, 0.0, -0.0], "structure": {"cell_A": [[3.014, -5.219, 0.0], [6.027, 0.0, 0.0], [0.0, 0.0, 51.2]], "symbols": "S S S P Mn Mn P S S S S S S P Mn Mn P S S S S S S P Mn Mn P S S S Be N Mg N Be Be N Mg N Be Be N Mg N Be Be N Mg N Be Be N Mg N Be Be N Mg N Be Be N Mg N Be Be N Mg N Be Be N Mg N Be Be N Mg N Be Be N Mg N Be Be N Mg N Be Be N Mg N Be Be N Mg N Be Be N Mg N Be Be N Mg N Be", "substrate_atoms": 30, "positions_from_the_learned_potential_A": [[6.05, -1.7, 6.81], [3.03, -3.52, 6.81], [3.11, 0.0, 6.82], [5.07, 0.0, 7.33], [2.05, -1.74, 8.42], [5.07, -3.48, 8.42], [5.06, -0.0, 9.52], [1.0, -0.0, 10.03], [7.1, -3.52, 10.04], [4.09, -1.7, 10.04], [2.01, -1.7, 13.3], [5.02, -3.52, 13.3], [5.1, 0.0, 13.31], [1.03, 0.0, 13.82], [4.04, -1.74, 14.92], [7.05, -3.48, 14.92], [1.02, -0.0, 16.02], [2.98, -0.0, 16.53], [3.06, -3.52, 16.54], [6.07, -1.7, 16.54], [3.99, -1.7, 19.8], [7.01, -3.52, 19.8], [1.06, 0.0, 19.81], [3.02, 0.0, 20.32], [6.03, -1.74, 21.42], [3.01, -3.48, 21.42], [3.01, -0.0, 22.52], [4.97, -0.0, 23.03], [5.05, -3.52, 23.03], [2.03, -1.7, 23.03], [6.05, -5.2, 44.39], [4.54, -0.85, 44.05], [7.56, -4.33, 42.61], [6.05, -5.2, 41.22], [4.54, -0.85, 40.74], [6.05, -5.19, 39.48], [4.54, -0.85, 38.99], [7.55, -4.33, 37.6], [6.05, -5.19, 36.21], [4.54, -0.85, 35.73], [6.05, -5.19, 34.46], [4.54, -0.85, 33.97], [7.55, -4.33, 32.58], [6.05, -5.19, 31.19], [4.54, -0.85, 30.71], [6.05, -5.19, 29.44], [4.54, -0.84, 28.97], [7.55, -4.33, 27.57], [6.04, -5.2, 26.14], [4.55, -0.84, 25.76], [4.54, -2.59, 44.39], [6.05, -3.46, 44.05], [6.05, -1.72, 42.61], [4.54, -2.59, 41.22], [6.05, -3.45, 40.74], [4.54, -2.58, 39.48], [6.05, -3.46, 38.99], [6.05, -1.72, 37.6], [4.54, -2.59, 36.21], [6.05, -3.46, 35.73], [4.54, -2.58, 34.46], [6.05, -3.46, 33.97], [6.05, -1.72, 32.58], [4.54, -2.59, 31.19], [6.05, -3.46, 30.71], [4.54, -2.59, 29.44], [6.05, -3.46, 28.97], [6.05, -1.72, 27.56], [4.53, -2.57, 26.16], [6.03, -3.45, 25.77], [3.04, -5.2, 44.39], [1.53, -0.85, 44.05], [4.54, -4.33, 42.61], [3.03, -5.2, 41.22], [1.53, -0.85, 40.74], [3.03, -5.19, 39.48], [1.53, -0.85, 38.99], [4.54, -4.33, 37.6], [3.03, -5.19, 36.21], [1.53, -0.85, 35.73], [3.03, -5.19, 34.46], [1.53, -0.85, 33.97], [4.54, -4.33, 32.58], [3.03, -5.19, 31.19], [1.53, -0.85, 30.71], [3.03, -5.19, 29.44], [1.53, -0.85, 28.97], [4.54, -4.33, 27.57], [3.05, -5.2, 26.16], [1.53, -0.86, 25.77], [1.53, -2.59, 44.39], [3.04, -3.46, 44.05], [3.04, -1.72, 42.61], [1.53, -2.59, 41.22], [3.03, -3.45, 40.74], [1.53, -2.58, 39.48], [3.04, -3.46, 38.99], [3.03, -1.72, 37.6], [1.53, -2.59, 36.21], [3.03, -3.46, 35.73], [1.53, -2.58, 34.46], [3.04, -3.46, 33.97], [3.03, -1.72, 32.58], [1.53, -2.59, 31.19], [3.03, -3.46, 30.71], [1.53, -2.59, 29.44], [3.03, -3.46, 28.98], [3.04, -1.71, 27.56], [1.52, -2.6, 26.16], [3.03, -3.46, 25.8]], "relaxed_positions_A": [[6.05, -1.7, 6.81], [3.03, -3.52, 6.81], [3.11, 0.0, 6.82], [5.07, 0.0, 7.33], [2.05, -1.74, 8.42], [5.07, -3.48, 8.42], [5.06, 0.0, 9.52], [1.0, 0.0, 10.03], [7.1, -3.52, 10.04], [4.09, -1.7, 10.04], [2.01, -1.7, 13.3], [5.02, -3.52, 13.3], [5.1, 0.0, 13.31], [1.03, 0.0, 13.82], [4.04, -1.74, 14.92], [7.05, -3.48, 14.92], [1.02, 0.0, 16.02], [2.98, 0.0, 16.53], [3.06, -3.52, 16.54], [6.07, -1.7, 16.54], [3.99, -1.7, 19.77], [7.02, -3.52, 19.77], [1.05, 0.01, 19.78], [3.02, 0.0, 20.28], [6.03, -1.74, 21.38], [3.01, -3.47, 21.39], [3.02, 0.0, 22.47], [4.97, -0.01, 23.0], [5.06, -3.52, 23.0], [2.02, -1.69, 23.0], [6.05, -5.2, 44.42], [4.54, -0.85, 44.08], [7.56, -4.33, 42.63], [6.05, -5.2, 41.24], [4.54, -0.85, 40.76], [6.05, -5.2, 39.5], [4.54, -0.85, 39.02], [7.55, -4.33, 37.63], [6.05, -5.2, 36.24], [4.54, -0.85, 35.75], [6.05, -5.2, 34.48], [4.54, -0.85, 34.0], [7.55, -4.33, 32.61], [6.05, -5.2, 31.22], [4.54, -0.85, 30.73], [6.05, -5.2, 29.47], [4.54, -0.85, 28.98], [7.55, -4.33, 27.59], [6.05, -5.2, 26.13], [4.55, -0.84, 25.8], [4.54, -2.59, 44.42], [6.05, -3.46, 44.08], [6.05, -1.72, 42.63], [4.54, -2.59, 41.24], [6.05, -3.46, 40.76], [4.54, -2.59, 39.5], [6.05, -3.46, 39.02], [6.05, -1.72, 37.63], [4.54, -2.59, 36.24], [6.05, -3.46, 35.75], [4.54, -2.59, 34.48], [6.05, -3.46, 34.0], [6.05, -1.72, 32.61], [4.54, -2.59, 31.22], [6.05, -3.46, 30.73], [4.54, -2.59, 29.46], [6.05, -3.46, 28.98], [6.05, -1.72, 27.59], [4.53, -2.58, 26.16], [6.04, -3.45, 25.8], [3.04, -5.2, 44.42], [1.53, -0.85, 44.08], [4.54, -4.33, 42.63], [3.03, -5.2, 41.24], [1.53, -0.85, 40.76], [3.03, -5.2, 39.5], [1.53, -0.85, 39.02], [4.54, -4.33, 37.63], [3.03, -5.2, 36.24], [1.53, -0.85, 35.75], [3.03, -5.2, 34.48], [1.53, -0.85, 34.0], [4.54, -4.33, 32.61], [3.03, -5.2, 31.22], [1.53, -0.85, 30.73], [3.03, -5.2, 29.46], [1.53, -0.85, 28.98], [4.54, -4.33, 27.59], [3.04, -5.2, 26.16], [1.53, -0.85, 25.8], [1.53, -2.59, 44.42], [3.04, -3.46, 44.08], [3.04, -1.72, 42.63], [1.53, -2.59, 41.24], [3.03, -3.46, 40.76], [1.53, -2.59, 39.5], [3.04, -3.46, 39.02], [3.03, -1.72, 37.63], [1.53, -2.59, 36.24], [3.03, -3.46, 35.75], [1.53, -2.59, 34.48], [3.04, -3.46, 34.0], [3.03, -1.72, 32.61], [1.53, -2.59, 31.22], [3.03, -3.46, 30.73], [1.53, -2.59, 29.46], [3.03, -3.46, 28.98], [3.04, -1.72, 27.59], [1.52, -2.6, 26.16], [3.03, -3.46, 25.82]], "largest_force_eV_per_A": 0.035}, "run_times": ["structure search with the learned potential PET-MAD and D3 (110 atoms): 149 s on 16 vCPUs (AMD EPYC).", "r²SCAN+rVV10 potentials and edges of a bulk crystal in our DFT code, 2 runs (5 to 10 atoms): 4 to 22 s each on 16 vCPUs (AMD EPYC).", "HSE06 band edges of a bulk crystal in our DFT code, 2 runs (5 to 10 atoms): 5 to 52 s each on 16 vCPUs (AMD EPYC).", "r²SCAN+rVV10 relaxation of a slab in our DFT code, 3 runs (30 to 110 atoms): 35 to 1,039 s each on 16 vCPUs (AMD EPYC, Intel Xeon).", "r²SCAN+rVV10 single point of a slab in our DFT code, 3 runs (30 to 110 atoms): 15 to 323 s each on 16 vCPUs (AMD EPYC, Intel Xeon)."]}